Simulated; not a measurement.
{"formula": "BiMgO(AsO4)", "space_group": "P-1", "property": "phonon spectrum", "method": {"name": "harmonic phonons by finite displacements in r²SCAN", "program": "The DFT code for the forces and phonopy 4.13 for the interpolation, with our own scripts for the force constants and sums", "known_error": "In our tests of r²SCAN on insulators without moments, the highest optical frequency at Γ, without any longitudinal shift, was typically 1.3% from the measured one (91 crystals) and the entropy at 298 K 1.2% (62), with nine in ten within about 6 and 4%, but one soft polar mode was 30% too low."}, "notes": ["The force constants are from frozen waves at 8 distinct wavevectors, on a superlattice that is at least 10 Å across.", "The LO–TO splitting is from Born charges and ε∞ found by perturbation theory with r²SCAN.", "The optical frequencies at Γ are without the shift of the longitudinal modes.", "The sums over the modes are given whether or not the crystal survives to each temperature, and leave out anharmonicity and thermal expansion.", "An instability between the calculated wavevectors could be missed, as could a weak one to a uniform strain.", "The Debye temperature is that of a Debye spectrum with the same mean frequency, and can lie far from the usual one, which rests on the sound waves.", "Wavevectors q are in the reciprocal axes of the conventional cell.", "The vibrations are calculated without spin–orbit coupling, which can shift them with such heavy atoms.", "The remaining notes are on the crystal's structure and ground state.", "With spin–orbit coupling a gap in r²SCAN is usually too narrow, so it needn't be nearer the real one than the gap without."], "caution": "Some of these results are doubtful; see the notes after them.", "structure": {"cell": {"a": 5.29, "b": 6.764, "c": 6.868, "alpha": 110.81, "beta": 107.95, "gamma": 95.86}, "sites": [["Bi", "2i", 0.0921, 0.2609, 0.0321], ["Mg", "2i", 0.331, 0.8656, 0.7295], ["As", "2i", 0.3425, 0.3161, 0.6127], ["O", "2i", 0.0814, 0.2751, 0.3742], ["O", "2i", 0.234, 0.1549, 0.7258], ["O", "2i", 0.2688, 0.9998, 0.0477], ["O", "2i", 0.3721, 0.7394, 0.4277], ["O", "2i", 0.4181, 0.5832, 0.7921]], "relaxed_in": "r²SCAN", "starting_structure": "a guess, made by putting other elements into another crystal's structure, and relaxing or resizing it with learned potentials"}, "values": {"has_imaginary_modes": false, "highest_frequency_cm-1": 899, "optical_frequencies_at_gamma_cm-1": [65, 87, 105, 114, 122, 140, 141, 152, 170, 199, 205, 214, 224, 232, 234, 275, 282, 307, 310, 319, 320, 334, 346, 348, 372, 384, 401, 410, 421, 433, 438, 458, 466, 476, 488, 531, 595, 779, 781, 793, 801, 833, 838, 855, 859], "highest_longitudinal_frequency_at_gamma_cm-1": 899, "frequencies_at_zone_boundary_cm-1": {"q = (0, 1/2, 1/2)": [38, 66, 84, 87, 96, 105, 107, 124, 139, 147, 154, 171, 196, 198, 221, 231, 239, 243, 274, 290, 294, 299, 314, 338, 346, 347, 352, 358, 388, 403, 409, 423, 449, 450, 456, 467, 485, 489, 579, 591, 777, 787, 815, 826, 844, 857, 860, 863], "q = (0, 1/2, 0)": [45, 66, 66, 79, 86, 112, 118, 128, 140, 153, 154, 172, 182, 210, 215, 226, 236, 243, 272, 278, 280, 299, 321, 325, 348, 356, 362, 372, 377, 390, 423, 436, 441, 444, 455, 468, 485, 486, 591, 614, 776, 779, 798, 823, 835, 849, 858, 867], "q = (0, 0, 1/2)": [50, 54, 67, 89, 103, 108, 109, 120, 138, 144, 149, 174, 180, 204, 207, 233, 235, 250, 277, 279, 304, 313, 325, 331, 338, 348, 358, 367, 376, 394, 405, 423, 448, 455, 466, 481, 496, 509, 535, 595, 779, 779, 820, 821, 833, 856, 857, 889], "q = (1/2, 1/2, 0)": [51, 73, 74, 77, 100, 106, 130, 134, 137, 147, 161, 164, 190, 205, 216, 217, 234, 253, 261, 272, 283, 298, 319, 333, 343, 346, 365, 368, 389, 396, 424, 436, 441, 446, 471, 480, 496, 519, 558, 567, 775, 782, 785, 803, 837, 844, 875, 878], "q = (1/2, 0, 0)": [61, 65, 66, 73, 91, 111, 115, 123, 141, 156, 163, 164, 184, 212, 222, 222, 225, 227, 257, 269, 299, 320, 324, 324, 340, 346, 371, 374, 388, 389, 421, 425, 452, 454, 466, 469, 512, 523, 552, 567, 775, 777, 795, 799, 840, 842, 865, 892], "q = (1/2, 0, 1/2)": [62, 63, 81, 82, 99, 111, 119, 127, 135, 143, 153, 156, 189, 201, 215, 222, 238, 246, 266, 283, 303, 304, 329, 332, 342, 350, 354, 363, 377, 404, 416, 432, 438, 444, 470, 491, 509, 525, 554, 565, 777, 782, 812, 824, 828, 842, 863, 880], "q = (1/2, 1/2, 1/2)": [66, 76, 76, 79, 94, 115, 118, 129, 139, 142, 168, 178, 187, 207, 212, 225, 244, 253, 268, 275, 285, 287, 326, 333, 337, 357, 364, 377, 385, 386, 411, 431, 445, 446, 462, 496, 507, 522, 554, 567, 775, 784, 816, 822, 833, 834, 871, 874]}, "dispersion_cm-1": {"(ζ, 0, 0)": {"ζ = 0": [0, 0, 0, 65, 87, 112, 114, 126, 140, 152, 159, 170, 199, 207, 214, 224, 233, 234, 276, 282, 310, 312, 319, 320, 338, 348, 366, 372, 388, 401, 411, 422, 433, 458, 466, 469, 488, 529, 549, 595, 779, 781, 793, 804, 838, 848, 855, 893], "ζ = 1/4*": [35, 41, 64, 74, 94, 103, 112, 125, 139, 151, 161, 168, 190, 210, 218, 222, 228, 237, 266, 276, 300, 316, 320, 326, 333, 350, 369, 372, 387, 398, 414, 428, 446, 457, 461, 470, 493, 534, 542, 587, 775, 780, 793, 803, 839, 845, 861, 892], "ζ = 1/2": [61, 65, 66, 73, 91, 111, 115, 123, 141, 156, 163, 164, 184, 212, 222, 222, 225, 227, 257, 269, 299, 320, 324, 324, 340, 346, 371, 374, 388, 389, 421, 425, 452, 454, 466, 469, 512, 523, 552, 567, 775, 777, 795, 799, 840, 842, 865, 892]}, "(0, ζ, 0)": {"ζ = 0": [0, 0, 0, 65, 87, 114, 122, 126, 140, 144, 152, 170, 199, 205, 214, 225, 234, 238, 276, 282, 310, 319, 319, 333, 338, 347, 348, 372, 384, 401, 418, 432, 433, 444, 458, 466, 479, 488, 595, 622, 779, 781, 796, 818, 838, 847, 855, 868], "ζ = 1/4*": [30, 39, 59, 67, 84, 112, 118, 129, 137, 146, 157, 178, 191, 201, 214, 222, 231, 250, 266, 287, 298, 302, 320, 332, 341, 350, 356, 374, 379, 396, 419, 434, 439, 444, 458, 468, 476, 491, 593, 618, 777, 780, 798, 821, 836, 849, 856, 867], "ζ = 1/2": [45, 66, 66, 79, 86, 112, 118, 128, 140, 153, 154, 172, 182, 210, 215, 226, 236, 243, 272, 278, 280, 299, 321, 325, 348, 356, 362, 372, 377, 390, 423, 436, 441, 444, 455, 468, 485, 486, 591, 614, 776, 779, 798, 823, 835, 849, 858, 867]}, "(0, 0, ζ)": {"ζ = 0": [0, 0, 0, 65, 87, 106, 114, 129, 140, 152, 156, 170, 199, 206, 214, 232, 234, 246, 277, 282, 308, 310, 319, 320, 337, 348, 352, 372, 384, 401, 415, 433, 437, 458, 466, 470, 488, 518, 537, 595, 779, 781, 795, 829, 838, 855, 855, 890], "ζ = 1/4*": [26, 41, 56, 77, 92, 106, 117, 118, 139, 150, 152, 170, 191, 204, 211, 231, 240, 247, 272, 283, 306, 315, 318, 327, 343, 345, 350, 370, 382, 398, 410, 428, 444, 457, 463, 479, 489, 515, 536, 595, 779, 780, 804, 828, 835, 855, 857, 890], "ζ = 1/2": [50, 54, 67, 89, 103, 108, 109, 120, 138, 144, 149, 174, 180, 204, 207, 233, 235, 250, 277, 279, 304, 313, 325, 331, 338, 348, 358, 367, 376, 394, 405, 423, 448, 455, 466, 481, 496, 509, 535, 595, 779, 779, 820, 821, 833, 856, 857, 889]}}, "density_of_states": {"bin_width_cm-1": 50, "percent_of_modes": [1, 9, 10, 7, 10, 7, 9, 9, 7, 8, 2, 4, 0, 0, 0, 5, 6, 5]}, "mean_frequency_cm-1": 376, "mean_frequency_by_element_cm-1": {"Bi": 110, "Mg": 311, "As": 331, "O": 452}, "debye_temperature_of_the_mean_frequency_K": 722, "widest_gap_cm-1": 151, "branch_groups": [{"branches": 40, "range_cm-1": [0, 621], "kinetic_energy_percent": {"O": 58, "Bi": 15, "Mg": 15, "As": 12}}, {"branches": 8, "range_cm-1": [772, 899], "kinetic_energy_percent": {"O": 86, "As": 14}}], "zero_point_energy_meV_per_atom": 70.0, "vibrational_free_energy_meV_per_atom": {"50 K": 70, "100 K": 68, "200 K": 58, "298 K": 41, "600 K": -47, "1000 K": -218}, "vibrational_entropy_J_per_K_mol_atoms": {"50 K": 1.7, "100 K": 5.5, "200 K": 13.4, "298 K": 20.1, "600 K": 34.8, "1000 K": 46.8}, "isochoric_heat_capacity_J_per_K_mol_atoms": {"50 K": 3.3, "100 K": 8.0, "200 K": 14.9, "298 K": 18.6, "600 K": 22.8, "1000 K": 24.1}, "isochoric_specific_heat_at_298_K_J_per_g_K": 0.383, "mean_on_site_force_constant_N_per_m": {"Bi": 235, "Mg": 152, "As": 783, "O": 245}, "rms_displacement_along_one_axis_at_298_K_Å": null, "rms_displacement_along_one_axis_at_0_K_Å": {"Bi": 0.031, "Mg": 0.051, "As": 0.035, "O": 0.058}, "rms_displacement_by_axis_at_298_K_Å": null}, "ground_state": {"method": "r²SCAN", "program": "dft", "energy_above_hull_meV_per_atom": 0, "magnetic_order": "none"}, "notes_on_the_results": {"notes": ["The zone's boundary is listed only where a wave doubles the cell. The softest mode there has 70% of its kinetic energy on Bi, 13% on O and 12% on As. Bi moves furthest.", "In the interpolation, a few waves near zero frequency give 13% of the atoms' mass-weighted mean square displacement when warm. So the displacements at 298 K are unsettled and may be far off, and those at 0 K and the sums at 50 to 200 K are less sure than the rest.", "The dispersion's lines are in the reciprocal axes of the conventional cell, and run from Γ up to the wave that doubles the primitive cell. A point with * is interpolated, which is least sure for the lowest branches, and can make a real mode imaginary. At ζ = 0 the longitudinal modes have their shift for that direction. Here the interpolation may well make the lowest modes too soft.", "The remaining notes are on the crystal's structure and ground state.", "Without spin–orbit coupling, a wide gap in r²SCAN of an oxide of Bi is typically within about 10% of the measured edge of absorption."]}, "run_times": {"this_property": ["r²SCAN single point, 49 runs (16 atoms, 64 k-points): 18 to 26 s each on 4 vCPUs (AMD EPYC), summing to 18 min.", "r²SCAN single point, 168 runs (32 atoms, 32 k-points): 10 to 21 s each on 16 vCPUs (AMD EPYC), summing to 42 min.", "r²SCAN DFPT permittivity and Born charges with their ground state (16 atoms, 48 k-points, further k-points of its own for the field's response): 15 s on 16 vCPUs (AMD EPYC).", "phonopy, phonon spectrum and thermal properties from given force constants (16 atoms): 9 s on 4 vCPUs (AMD EPYC).", "phonopy, phonon density of states from given force constants (16 atoms): 5 s on 4 vCPUs (AMD EPYC).", "phonopy, phonon dispersion from given force constants (16 atoms): 2 s on 4 vCPUs (AMD EPYC).", "Together these used 12 vCPU-hours."]}}